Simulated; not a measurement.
{"title": "Diffusion of Sn through W₂C, as an interstitial", "series": ["Guests in W₂C, between the sites", "Sn in conducting carbides, between the sites"], "method": "Plane-wave PAW DFT in our DFT code, in a neutral periodic cell of the ideal crystal, of fixed size, at 0 K, with no zero-point energy or spin–orbit coupling. The learned potential PET-OMat-S 1.0 proposed starting structures, and gives none of the values. r²SCAN relaxed them with quicker settings: a 2×2×2 k-mesh, a smearing of 0.2 eV, coarser grids, larger cores for a host's late metals, and plane waves that fade out around 390 eV. r²SCAN's energies are single points at those structures, on a 6×6×6 mesh (interpolated from a coarser one) with that cutoff at 390 eV and a search for lower electronic and magnetic states, and are extrapolated from a smearing of 0.1 eV to none. PBEsol, RPBE and optB86b-vdW gave single points on the coarse mesh, with spin only where r²SCAN has moments and with those structures stretched to each one's own lattice, and take r²SCAN's correction for the mesh.", "search": "The potential found 36 forms and tried 106 paths between them. r²SCAN then made 44 relaxations, screened the saddles that could matter by single points, and made 34 climbing-image elastic bands, from bent starts. No saddle's vibrations were calculated. The search lets the guest push out a host atom that stays near, but adds no other defect to the ideal crystal. This is diffusion through the perfect lattice, while in a real film grain boundaries are often much faster.", "definitions": "The migration barrier is the highest saddle of the lowest path found on which the guest can travel without end, over the defect's lowest form. The highest saddle over the guest's own element is the solution energy plus the barrier. The guest comes from white (β) Sn. The host's formation energy takes its carbon from diamond. A relaxation volume is by how much the defect would swell the crystal at a fixed shape (which the bulk modulus also assumes), and directions are on the conventional cell's three axes.", "known_errors": "Interstitials' barriers in compounds haven't been checked against measurements. In tests, a final mesh 1.6 times as dense moved 9 barriers by 0.01 eV on average (0.4% of their size, and 0.03 eV at most), and 21 vacancies' formation energies by 0.03 eV on average (1.4% of their size, and 0.13 eV at most). Cells of twice the size moved 14 barriers by 0.09 eV on average (3.0% of their size, and 0.39 eV at most), and 12 vacancies' formation energies by 0.07 eV on average (2.3% of their size, and 0.29 eV at most). VASP in our DFT code's place moved 7 barriers by 0.01 eV on average (0.3% of their size, and 0.02 eV at most), and 4 vacancies' formation energies by 0.01 eV on average (0.3% of their size, and 0.02 eV at most). The search can miss a lower path or form. Of 53 routes that a test searched again, twice as hard and with other potentials, 4 ended with a saddle or a resting form over 0.1 eV lower, and 2 with one that much higher, by up to 23% of the barrier. ", "doubts": ["Some of these results are doubtful; see the notes after them."], "host": {"name": "W₂C", "structure": "ε-Fe₂N type, a hexagonal metal with half its octahedral holes filled", "space_group": "P-31m (162)", "r²SCAN lattice constants, Å": [5.226, 5.226, 4.745], "r²SCAN bulk modulus, GPa": 352, "supercell": "108 sites, at least 11.48 Å from their images", "formation energy, eV per atom": {"r²SCAN": -0.03, "PBEsol": -0.08, "RPBE": -0.05, "optB86b-vdW": -0.07}, "r²SCAN mean Bader charges, e": {"W": 0.89, "C": -1.78}, "r²SCAN chemical potentials, in eV from the pure elements'": {"W-rich": {"W": 0.0, "C": -0.08}, "C-rich": {"W": -0.04, "C": 0.0}}}, "values": {"migration barrier, eV": {"r²SCAN": 0.82, "PBEsol": 0.97, "RPBE": 0.79, "optB86b-vdW": 0.93}, "solution energy, eV": {"r²SCAN": 8.26, "PBEsol": 8.01, "RPBE": 8.19, "optB86b-vdW": 7.85}, "highest saddle over the guest's own element, eV": {"r²SCAN": 9.07, "PBEsol": 8.97, "RPBE": 8.99, "optB86b-vdW": 8.78}, "directions": "That barrier is for travel within the (0 0 1) plane or any equivalent.", "migration barrier in all three dimensions, eV": {"r²SCAN": 2.29, "PBEsol": 2.53, "RPBE": 2.24, "optB86b-vdW": 2.44}, "agreement": "r²SCAN, PBEsol, RPBE and optB86b-vdW put the migration barrier from 0.79 to 0.97 eV, a spread of 22% of r²SCAN's value."}, "rates": {"about": "Each is log₁₀ of a rate in s⁻¹, as ν exp(−E/kT) with that functional's energy. ν is 1.7 THz, the frequency in a sine-shaped well of the limiting hop's r²SCAN height, length and mass. That leaves out the entropy and the number of equivalent hops, which can add two or more decades, and an error of 0.1 eV is 0.75 decades at 400 °C.", "one interstitial's passages over the highest saddle": {"100 °C": {"r²SCAN": 1.2, "PBEsol": -0.8, "RPBE": 1.5, "optB86b-vdW": -0.4}, "400 °C": {"r²SCAN": 6.1, "PBEsol": 5.0, "RPBE": 6.3, "optB86b-vdW": 5.2}, "800 °C": {"r²SCAN": 8.4, "PBEsol": 7.7, "RPBE": 8.5, "optB86b-vdW": 7.8}}}, "the lowest form, in r²SCAN": {"form": "The guest lies off the sites, 2.11 Å from the nearest.", "guest's nearest atoms' distances, Å": {"C": [2.36, 2.36, 3.01, 3.01, 3.02, 3.02, 3.02, 3.02], "W": [2.57, 2.57, 2.57, 2.57, 2.57, 2.57]}, "guest's Bader charge, e": 0.37, "guest's Bader volume, Å³": 14.2, "guest's moment, μB": 0.0, "relaxation volume, Å³": 20.0, "atoms around the guest (x y z from it, Å)": "C 0.00 0.00 2.36; C 0.00 0.00 -2.36; W 2.12 0.00 -1.44; W -1.06 1.84 -1.44; W -1.06 -1.84 -1.44; W -2.12 0.00 1.44; W 1.06 1.84 1.44; W 1.06 -1.84 1.44; C 0.00 -3.01 0.00; C -2.61 -1.51 0.00; C 2.61 -1.51 0.00; C -2.61 1.51 0.00; C 2.61 1.51 0.00; C 0.00 3.02 0.00"}, "the highest saddle, in r²SCAN": {"on a hop in which": "the guest moves 1.78 Å", "guest's nearest atoms' distances, Å": {"W": [2.49, 2.49, 2.53, 2.53, 2.58, 2.58], "C": [2.53, 2.53, 2.75, 3.2, 3.2]}, "guest's Bader charge, e": 0.04, "guest's Bader volume, Å³": 15.5, "guest's moment, μB": 0.0, "relaxation volume, Å³": 24.2, "atoms around the guest (x y z from it, Å)": "W 1.05 -1.53 -1.66; W 1.84 -0.15 1.66; C -0.27 0.19 -2.51; C -0.30 0.14 2.51; W 0.50 1.98 -1.49; W -1.46 -1.43 1.50; W -2.19 0.13 -1.36; W -1.20 1.83 1.36; C 2.38 -1.37 0.00; C -2.90 -1.34 -0.02; C -0.29 3.18 0.02; W 3.18 0.27 -1.12; W 1.36 -2.89 1.12"}, "path": {"about": "Energies here are r²SCAN's with the quicker settings, over form A, which is the lowest with the final ones. These hops can be repeated without end, and each round advances the guest by 2.61 Å along [0 1 0] on average.", "forms": {"A": {"energy, eV": 0.0, "form": "The guest lies off the sites, 2.11 Å from the nearest."}, "B": {"energy, eV": 0.69, "form": "The guest lies off the sites, 1.54 Å from the nearest. Empty or shared sites: W (1.5 Å from the guest), W (1.5 Å from the guest). An atom of W (2.4 Å from the guest) lies off the sites, 2.12 Å from an atom of C. An atom of W (2.4 Å from the guest) lies off the sites, 2.12 Å from an atom of C."}}, "hops": [{"from": "B", "to": "B", "in which": "the guest moves 1.78 Å", "top, eV": 0.91}, {"from": "B", "to": "B", "in which": "the guest moves 0.96 Å", "top, eV": 0.71}]}, "notes_on_the_results": {"doubts": ["With the quicker settings r²SCAN also found a structure 0.14 eV under the lowest interstitial, in which the defect has come apart or disordered the host. It isn't counted."]}, "run_times": ["r²SCAN relaxation of the perfect supercell, in our DFT code (108 atoms): 67 s on 16 vCPUs (AMD EPYC).", "r²SCAN single points at the full cutoff, on the fine mesh with a search for lower electronic states, and on the coarse mesh, in our DFT code (108 atoms): 390 s on 32 vCPUs (AMD EPYC).", "single points in PBEsol, RPBE, optB86b-vdW, in our DFT code (108 atoms): 149 s on 8 vCPUs (AMD EPYC).", "relaxations of a reference crystal or molecule in each functional, in our DFT code, 8 runs (1 to 9 atoms): 4 to 70 s each on 8 vCPUs (AMD EPYC).", "a search for forms and paths with the learned potential PET-OMat-S 1.0, which only proposes structures, 2 runs (109 atoms): 1,384 to 1,451 s each on 8 vCPUs (AMD EPYC).", "a stretch of the search for the lowest path, which is many r²SCAN relaxations and elastic bands, in our DFT code (109 atoms): 809 s on one H100.", "r²SCAN single points at the full cutoff, on the fine mesh with a search for lower electronic states, and on the coarse mesh, in our DFT code, 6 runs (109 atoms): 29 to 37 s each on one H100.", "single points in PBEsol, RPBE, optB86b-vdW, in our DFT code (109 atoms): 37 s on one H100."]}